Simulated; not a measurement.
{"material": "P-31m CdAs₂O₆(10-12) on Fm-3m BaSe(100)", "family": "junctions of semiconductors and insulators", "design": {"substrate": "BaSe", "film": "CdAs2O6", "fit": 1}, "method": "One abrupt interface between two stoichiometric slabs in vacuum, at 0 K, with the film strained to the substrate. Indices are on the axes of each space group's standard setting. Each crystal was relaxed beforehand in r²SCAN+rVV10 in VASP. The learned potential PET-MAD ranked its faces and endings, and with D3 chose the arrangement, and but for magnetic metals and some other magnets set the film's thinning and inner displacements and each slab's far face, which DFT holds as they are. r²SCAN+rVV10 in our DFT code (PAW, 480 eV, dipole correction) relaxed up to 6 Å on each side of the interface, and the same atoms of each slab alone, for up to three pairs of endings. The values are those of the pair with the highest work of separation less the cost of its two cuts, which is the potential's less what the bare slabs gain in DFT. Band edges are those of the unstrained bulk crystals in HSE06, plus any spin–orbit shift from r²SCAN in VASP, lined up by the atoms' potentials in each slab's middle, and followed to the interface along any field there.", "check_against_measurements": {"summary": "The valence offsets were compared with published measurements on 103 pairs, whatever face was measured, and the conduction offsets on 40, many of them derived from measured gaps. They were 0.91 and 0.93 eV off (root mean square). Half of the valence offsets were within 0.38 eV, but 19 missed by over 1 eV, and the worst by 3.9 eV. Sorted afterwards, those with a face that is said to be made neutral by a partly filled plane, or with a warning of a field, did no better than predicting no change, and those with a gap of over 6 eV were about 1.2 eV off. The work and the dipole are unchecked. About a fifth of the library was added after this comparison: most of its magnets, ordered alloys and semimetals, every crystal of over 24 atoms, and those with Pr, Nd or a noble gas.", "properties": {"valence offset": {"bar": "missed, with a mean error in a change of 0.92 eV, against a bar of 0.35 and 1.76 for predicting no change", "least_change_taken_as_resolved": "0.95 eV"}, "conduction offset": {"bar": "missed, with a mean error in a change of 0.70 eV, against a bar of 0.35 and 1.42 for predicting no change", "least_change_taken_as_resolved": "0.95 eV"}}}, "known_limit": "Our DFT code often warns that a k-mesh, which is shifted off Γ, lacks the crystal's symmetry. For 107 bulk crystals with that warning, the HSE06 gaps were within 0.1 eV of VASP's. Its effect on the slabs is untested.", "warnings": ["Nothing tests how far the two crystals would react in time, or whether this interface could be grown. Other faces, endings or oxygen contents can give very different values."], "substrate": {"formula": "BaSe", "space_group": "Fm-3m", "lattice_lengths_A": [6.609, 6.609, 6.609], "face": "(100)", "cells_in_the_ending": 1, "outer_planes_before_relaxing": "BaSe, BaSe at 3.3 Å", "on_the_relaxed_bare_face": "each element's outermost atom lies at a depth of 0.0 Å for Se and 0.0 Å for Ba", "hse06_gap_eV": 2.67, "r2scan_rvv10_gap_without_spin_orbit_coupling_eV": 2.31, "spin_orbit_coupling_included": true, "bare_ionisation_energy_eV": 4.78, "bare_electron_affinity_eV": 2.11}, "film": {"formula": "CdAs2O6", "space_group": "P-31m", "lattice_lengths_A": [4.844, 4.844, 4.877], "face": "(10-12)", "cells_in_the_ending": 1, "outer_planes_before_relaxing": "AsO, O at 0.5 Å, CdO₂ at 0.9 Å, AsO at 1.5 Å", "on_the_relaxed_bare_face": "each element's outermost atom lies at a depth of 0.0 Å for O, 0.8 Å for As and 1.2 Å for Cd", "note": "The lattice lengths are the unstrained crystal's, and the bare levels the strained film's.", "hse06_gap_eV": 4.22, "r2scan_rvv10_gap_without_spin_orbit_coupling_eV": 3.05, "spin_orbit_coupling_included": true, "bare_ionisation_energy_eV": 9.21, "bare_electron_affinity_eV": 4.99}, "fit": "1 cell of CdAs₂O₆(10-12) on 2 of BaSe(100), with [1-210] along [011], in 43.7 Å² and 105 atoms; the film is strained by −3.5% and −3.7% in the plane and +4.6% along its normal", "values": {"valence_offset_eV": -2.14, "conduction_offset_eV": -0.59, "work_of_separation_J_per_m2": 1.15, "shortest_distance_across_A": 2.44, "interface_dipole_eV": 2.29, "alignment": "staggered (type II), with the lower conduction edge in CdAs₂O₆ and the higher valence edge in BaSe"}, "standard_errors": {}, "definitions": {"valence_offset_eV": "The film's valence edge less the substrate's.", "conduction_offset_eV": "The film's conduction edge less the substrate's.", "work_of_separation_J_per_m2": "The energy to part the interface into two relaxed slabs, with the film still strained.", "shortest_distance_across_A": "The shortest distance between an atom of the substrate and one of the film.", "interface_dipole_eV": "How far joining raises the film's levels against the substrate's, from where a common vacuum level puts them."}, "search": ["the learned potential PET-MAD, with D3's dispersion, relaxed 32 placings, and has a work of separation of 1.17 J/m² for this one", "BaSe ends, before relaxing and in one cell of its face, in BaSe, BaSe at 3.3 Å", "CdAs₂O₆ ends, before relaxing and in one cell of its face, in AsO, O at 0.5 Å, CdO₂ at 0.9 Å, AsO at 1.5 Å"], "other_endings": [], "bonding": "shortest distance across 2.44 Å (As–Se, the film's atom first); contacts within 1.17 times their covalent radii and 0.7 Å of both atoms' shortest: As–Se 2.3 per nm² at 2.44 Å, O–Ba 9.2 per nm² at 2.60–2.81 Å, Cd–Se 2.3 per nm² at 2.82 Å", "structure": {"cell_A": [[4.673, 0.0, 0.0], [0.0, 9.347, 0.0], [0.0, 0.0, 51.2]], "symbols": "Ba Se Ba Se Ba Se Ba Se Ba Se Ba Se Ba Se Ba Se Ba Se Ba Se Ba Se Ba Se O As O O Cd O O As O O As O O Cd O O As O O As O O Cd O O As O O As O O Cd O O As O O As O O Cd O O As O O As O O Cd O O As O O As O O Cd O O As O O As O O Cd O O As O O As O O Cd O O As O", "substrate_atoms": 24, "positions_from_the_learned_potential_A": [[2.34, 2.34, 6.68], [0.0, 0.01, 6.66], [0.0, 0.01, 9.91], [2.34, 2.34, 9.92], [2.34, 2.34, 13.23], [0.0, 0.0, 13.23], [0.0, 0.0, 16.54], [2.34, 2.34, 16.54], [2.34, 2.34, 19.94], [0.0, 9.35, 19.84], [4.67, 0.0, 23.37], [2.35, 2.34, 23.21], [2.34, 7.01, 6.68], [0.0, 4.68, 6.66], [0.0, 4.68, 9.91], [2.34, 7.02, 9.92], [2.34, 7.01, 13.23], [-0.0, 4.67, 13.23], [-0.0, 4.67, 16.54], [2.34, 7.01, 16.54], [2.33, 7.0, 19.74], [0.0, 4.67, 19.81], [0.05, 4.62, 23.31], [2.44, 6.87, 22.79], [3.05, 7.74, 44.42], [2.81, 0.01, 43.77], [2.01, 1.26, 44.54], [1.02, 6.11, 43.67], [2.56, 3.02, 43.33], [4.15, 0.68, 43.09], [3.35, 5.18, 43.16], [2.45, 6.8, 42.9], [1.88, 8.54, 42.5], [0.72, 3.82, 42.23], [0.16, 5.57, 42.16], [3.94, 7.12, 41.92], [3.31, 2.6, 41.28], [0.13, 9.04, 41.18], [1.63, 6.24, 41.34], [1.01, 1.71, 40.74], [0.13, 3.29, 40.55], [4.21, 4.98, 40.5], [3.06, 0.37, 39.91], [2.47, 2.09, 39.75], [1.59, 3.67, 39.56], [0.97, 8.39, 39.12], [2.44, 5.62, 39.16], [3.94, 2.8, 38.99], [3.31, 7.51, 38.55], [2.43, 9.08, 38.33], [1.84, 1.43, 38.18], [0.7, 6.2, 37.73], [0.12, 7.9, 37.58], [3.9, 0.12, 37.36], [3.3, 4.9, 36.91], [0.11, 2.07, 36.85], [1.59, 8.58, 36.79], [0.98, 4.02, 36.34], [0.09, 5.58, 36.12], [4.18, 7.29, 35.97], [3.04, 2.71, 35.53], [2.46, 4.41, 35.37], [1.57, 5.98, 35.15], [0.97, 1.4, 34.71], [2.44, 7.92, 34.64], [3.93, 5.09, 34.59], [3.31, 0.52, 34.14], [2.43, 2.09, 33.92], [1.84, 3.79, 33.77], [0.7, 8.56, 33.32], [0.12, 0.92, 33.17], [3.9, 2.48, 32.95], [3.3, 7.26, 32.5], [0.11, 4.43, 32.44], [1.59, 1.59, 32.38], [0.98, 6.38, 31.93], [0.09, 7.95, 31.71], [4.18, 0.3, 31.56], [3.04, 5.07, 31.12], [2.46, 6.77, 30.96], [1.57, 8.34, 30.74], [0.94, 3.75, 30.31], [2.43, 0.93, 30.31], [3.92, 7.43, 30.17], [3.28, 2.86, 29.74], [2.41, 4.44, 29.53], [1.82, 6.13, 29.36], [0.68, 1.52, 28.97], [0.09, 3.23, 28.79], [3.87, 4.78, 28.52], [3.28, 0.15, 28.17], [0.11, 6.66, 27.95], [1.54, 3.92, 27.98], [0.97, 8.63, 27.62], [0.08, 0.85, 27.4], [4.16, 2.57, 27.18], [2.95, 7.23, 26.73], [2.44, 9.0, 26.64], [1.56, 1.24, 26.44], [0.61, 6.16, 25.57], [2.38, 3.19, 25.95], [3.92, 0.33, 25.88], [2.96, 5.07, 25.15], [2.18, 6.6, 25.21], [1.88, 8.46, 25.02]], "relaxed_positions_A": [[2.34, 2.34, 6.68], [0.0, 0.01, 6.66], [0.0, 0.01, 9.91], [2.34, 2.34, 9.92], [2.34, 2.34, 13.23], [0.0, 0.0, 13.23], [0.0, 0.0, 16.54], [2.34, 2.34, 16.54], [2.34, 2.34, 19.91], [0.0, 9.34, 19.89], [4.66, -0.0, 23.39], [2.35, 2.34, 23.24], [2.34, 7.01, 6.68], [0.0, 4.68, 6.66], [0.0, 4.68, 9.91], [2.34, 7.02, 9.92], [2.34, 7.01, 13.23], [0.0, 4.67, 13.23], [0.0, 4.67, 16.54], [2.34, 7.01, 16.54], [2.34, 7.01, 19.71], [0.01, 4.67, 19.84], [0.05, 4.64, 23.29], [2.44, 6.89, 22.8], [3.04, 7.76, 44.44], [2.8, 0.03, 43.79], [2.0, 1.27, 44.56], [1.01, 6.13, 43.69], [2.55, 3.03, 43.35], [4.14, 0.7, 43.11], [3.34, 5.19, 43.18], [2.44, 6.82, 42.93], [1.87, 8.56, 42.52], [0.71, 3.84, 42.25], [0.15, 5.59, 42.18], [3.93, 7.14, 41.94], [3.3, 2.62, 41.3], [0.12, 9.06, 41.2], [1.62, 6.26, 41.36], [1.0, 1.73, 40.76], [0.12, 3.31, 40.57], [4.2, 5.0, 40.53], [3.05, 0.39, 39.93], [2.46, 2.1, 39.77], [1.58, 3.69, 39.58], [0.96, 8.41, 39.14], [2.43, 5.64, 39.18], [3.93, 2.81, 39.01], [3.3, 7.52, 38.57], [2.42, 9.09, 38.35], [1.83, 1.45, 38.2], [0.69, 6.22, 37.75], [0.11, 7.92, 37.6], [3.89, 0.14, 37.38], [3.29, 4.91, 36.93], [0.1, 2.08, 36.87], [1.58, 8.59, 36.82], [0.97, 4.03, 36.36], [0.08, 5.6, 36.15], [4.17, 7.3, 36.0], [3.03, 2.72, 35.55], [2.45, 4.43, 35.4], [1.56, 5.99, 35.17], [0.96, 1.42, 34.73], [2.43, 7.94, 34.67], [3.92, 5.1, 34.61], [3.3, 0.54, 34.16], [2.42, 2.11, 33.94], [1.83, 3.81, 33.79], [0.69, 8.58, 33.34], [0.11, 0.93, 33.19], [3.89, 2.5, 32.97], [3.29, 7.27, 32.52], [0.1, 4.44, 32.46], [1.58, 1.61, 32.41], [0.97, 6.39, 31.95], [0.08, 7.96, 31.74], [4.17, 0.32, 31.59], [3.03, 5.08, 31.14], [2.45, 6.79, 30.99], [1.56, 8.35, 30.76], [0.93, 3.76, 30.33], [2.43, 0.93, 30.3], [3.91, 7.45, 30.2], [3.27, 2.88, 29.78], [2.39, 4.46, 29.55], [1.8, 6.14, 29.39], [0.66, 1.52, 29.0], [0.08, 3.23, 28.81], [3.86, 4.79, 28.55], [3.27, 0.14, 28.2], [0.16, 6.6, 27.85], [1.53, 3.94, 28.0], [0.96, 8.63, 27.67], [0.07, 0.84, 27.43], [4.15, 2.56, 27.21], [2.93, 7.21, 26.76], [2.42, 8.99, 26.66], [1.55, 1.24, 26.48], [0.6, 6.17, 25.58], [2.38, 3.17, 25.94], [3.91, 0.32, 25.91], [2.95, 5.07, 25.15], [2.18, 6.61, 25.2], [1.86, 8.47, 25.05]], "largest_force_eV_per_A": 0.222}, "run_times": ["structure search with the learned potential PET-MAD and D3 (105 atoms): 469 s on 16 vCPUs (AMD EPYC).", "r²SCAN+rVV10 potentials and edges of a bulk crystal in our DFT code, 2 runs (2 to 9 atoms): 6 to 7 s each on 16 vCPUs (AMD EPYC, Intel Xeon).", "HSE06 band edges of a bulk crystal in our DFT code, 2 runs (2 to 9 atoms): 6 to 12 s each on 16 vCPUs (AMD EPYC).", "r²SCAN+rVV10 relaxation of a slab in our DFT code, 3 runs (24 to 105 atoms): 35 to 556 s each on 16 vCPUs (Intel Xeon).", "r²SCAN+rVV10 single point of a slab in our DFT code, 3 runs (24 to 105 atoms): 28 to 208 s each on 16 vCPUs (Intel Xeon)."]}